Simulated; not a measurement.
{"formula": "Mg9Si5", "space_group": "R-3", "property": "band gap", "method": {"name": "HSE06, without phonons or spin–orbit coupling, but for the values that name the coupling", "program": "dft", "known_error": "In our tests on 27 semiconductors to which it gave under 1 eV, HSE06 missed the measured gap by 0.2 eV on average."}, "notes": ["Coordinates of k are in the reciprocal axes of the conventional cell."], "values": {"band_gap_eV": 0.42, "gap_type": "indirect", "valence_top_at": "Γ", "conduction_bottom_at": "zone-boundary point k = (0.5, 0.5, 0)", "least_direct_gap_eV": 0.66, "least_direct_gap_at": "zone-boundary point k = (0.5, 0.5, 0)", "band_gap_with_spin_orbit_eV": 0.42}, "structure": {"cell": {"a": 12.355, "c": 12.43}, "sites": [["Mg", "18f", 0.073, 0.2344, 0.0822], ["Mg", "18f", 0.0764, 0.2272, 0.7514], ["Mg", "18f", 0.0757, 0.2338, 0.416], ["Si", "6c", 0, 0, 0.1478], ["Si", "6c", 0, 0, 0.3492], ["Si", "18f", 0.0011, 0.337, 0.2499]], "relaxed_in": "r²SCAN", "starting_structure": "a guess, made by putting other elements into another crystal's structure, and relaxing or resizing it with learned potentials"}, "ground_state": {"method": "r²SCAN", "program": "dft", "energy_above_hull_meV_per_atom": 69, "band_gap_eV": 0.33, "magnetic_order": "none"}, "notes_on_the_results": {"notes": ["Spin–orbit coupling doesn't change the gap in r²SCAN on this structure, and so is taken not to change HSE06's."]}, "run_times": {"this_property": ["HSE06 single point with band energies (28 atoms, 54 k-points, bands at 3 k-points): 32 s on 32 vCPUs (AMD EPYC).", "r²SCAN+SOC single point with band energies (28 atoms, 54 k-points, with a search for the band edges over many further k-points): 65 s on 16 vCPUs (AMD EPYC).", "Together these used 34 vCPU-minutes.", "Of these, the runs added for a study of the band edges with spin–orbit coupling (methods run: r²SCAN+SOC) used 17 vCPU-minutes.", "A calculation may also rest on runs that weren't added for it."]}}